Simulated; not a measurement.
{"material": "P4/mbm V₃B₂(201) on Fd-3m Ge(110)", "family": "metals on semiconductors and insulators", "design": {"substrate": "Ge", "film": "V3B2", "fit": 1}, "method": "One abrupt interface between two stoichiometric slabs in vacuum, at 0 K, with the film strained to the substrate. Indices are on the axes of each space group's standard setting. Each crystal was relaxed beforehand in r²SCAN+rVV10 in VASP. The learned potential PET-MAD ranked its faces and endings, and with D3 chose the arrangement, and but for magnetic metals and some other magnets set the film's thinning and inner displacements and each slab's far face, which DFT holds as they are. r²SCAN+rVV10 in our DFT code (PAW, 480 eV, dipole correction) relaxed up to 6 Å on each side of the interface, and the same atoms of each slab alone, for up to three pairs of endings. The values are those of the pair with the highest work of separation less the cost of its two cuts, which is the potential's less what the bare slabs gain in DFT. Band edges are those of the unstrained bulk crystals in HSE06, plus any spin–orbit shift from r²SCAN in VASP, lined up by the atoms' potentials in each slab's middle, and followed to the interface along any field there.", "check_against_measurements": {"summary": "The barriers were compared with published measurements on 249 pairs, whatever face was measured and with a pair's two barriers related by its measured gap, and were 0.45 eV off for electrons and 0.53 for holes (root mean square), with the largest misses on wide gaps. Their differences between two substrates under one metal beat predicting none, though for electrons only narrowly without the gaps of over 5 eV, but those between two metals on one substrate didn't: they were 0.44 eV off against 0.38, though 70% of those measured at 0.2 eV or more had the right sign. The works were compared with those of 62 pairs, mostly from liquid drops on ceramics or glass and then raised by 28% (the median by which the solid metals' calculated surface energies exceed their liquids' measured surface tensions), and were 0.76 J/m² too high on average, most of all on nitrides, SiC and diamond, and their differences were worse than predicting none (1.04 against 0.54 J/m²). The dipole is unchecked. Where two metals' barriers were calculated to differ by 0.65 eV or more, the measured difference was typically a third of that, so a ranking of metals is the calculation's, and may not hold in real contacts. The 25 electron barriers that were calculated at 0.6 eV or less, with 1.5 eV or more for holes, were 0.5 eV too low on average. About a fifth of the library was added after this comparison: most of its magnets, ordered alloys and semimetals, every crystal of over 24 atoms, and those with Pr, Nd or a noble gas. Eleven electron barriers with those metals, seven of them Cr's, were then 0.77 eV off, or 0.43 without Cr on BN, which was 2.2 eV too low. Three more were stopped unfinished.", "properties": {"electron barrier": {"bar": "missed, with an error in a change of substrate of 0.63 eV, against a bar of 0.40 and 1.31 for predicting no change", "least_change_taken_as_resolved": "0.65 eV"}, "hole barrier": {"bar": "missed, with an error in a change of substrate of 0.80 eV, against a bar of 0.40 and 1.71 for predicting no change", "least_change_taken_as_resolved": "0.8 eV"}}, "failed": {"a barrier's change between two metals on one substrate": "an error of 0.44 eV, against a bar of 0.40 and 0.38 for predicting no change", "work of separation": "an error in a change of 1.04 J/m², against a bar of 0.45 and 0.54 for predicting no change"}}, "known_limit": "Against measurements of liquid metals on crystals with a gap, this method's works of separation did worse than predicting no change. They are those of ideal, clean faces, and can be many times the measured ones, above all on diamond, SiC and nitrides. Our DFT code often warns that a k-mesh, which is shifted off Γ, lacks the crystal's symmetry. For 107 bulk crystals with that warning, the HSE06 gaps were within 0.1 eV of VASP's. Its effect on the slabs is untested.", "warnings": ["Nothing tests how far the two crystals would react in time, or whether this interface could be grown. Other faces, endings or oxygen contents can give very different values."], "caution": "Some of these results are doubtful; see the notes after them.", "substrate": {"formula": "Ge", "space_group": "Fd-3m", "lattice_lengths_A": [5.658, 5.658, 5.658], "face": "(110)", "cells_in_the_ending": 1, "outer_planes_before_relaxing": "Ge₂, Ge₂ at 2.0 Å", "hse06_gap_eV": 0.67, "r2scan_rvv10_gap_without_spin_orbit_coupling_eV": 0.44, "spin_orbit_coupling_included": true, "bare_ionisation_energy_eV": 4.77, "bare_electron_affinity_eV": 4.1}, "film": {"formula": "V3B2", "space_group": "P4/mbm", "lattice_lengths_A": [5.698, 5.698, 3.003], "face": "(201)", "cells_in_the_ending": 1, "outer_planes_before_relaxing": "V₂B₂, V₄ at 0.6 Å, B₂ at 0.9 Å, V₂B₂ at 2.1 Å", "on_the_relaxed_bare_face": "each element's outermost atom lies at a depth of 0.0 Å for B and 0.2 Å for V", "note": "The lattice lengths are the unstrained crystal's, and the bare levels the strained film's.", "bare_work_function_eV": 4.58}, "fit": "1 cell of V₃B₂(201) on 2 of Ge(110), with [010] along [001], in 45.3 Å² and 108 atoms; the film is strained by −0.7% and −3.3% in the plane and +0.9% along its normal", "values": {"electron_barrier_eV": 0.59, "hole_barrier_eV": 0.09, "work_of_separation_J_per_m2": 2.87, "shortest_distance_across_A": 2.09, "interface_dipole_eV": -0.1}, "standard_errors": {}, "definitions": {"electron_barrier_eV": "The substrate's conduction edge less the Fermi level.", "hole_barrier_eV": "The Fermi level less the substrate's valence edge.", "work_of_separation_J_per_m2": "The energy to part the interface into two relaxed slabs, with the film still strained.", "shortest_distance_across_A": "The shortest distance between an atom of the substrate and one of the film.", "interface_dipole_eV": "How far joining raises the film's levels against the substrate's, from where a common vacuum level puts them."}, "search": ["the learned potential PET-MAD, with D3's dispersion, relaxed 32 placings, and has a work of separation of 3.12 J/m² for this one", "Ge ends, before relaxing and in one cell of its face, in Ge₂, Ge₂ at 2.0 Å", "V₃B₂ ends, before relaxing and in one cell of its face, in V₂B₂, V₄ at 0.6 Å, B₂ at 0.9 Å, V₂B₂ at 2.1 Å", "the far face of Ge, away from the interface, is capped with hydrogen, which the count of atoms includes"], "other_endings": [], "bonding": "shortest distance across 2.09 Å (B–Ge, the film's atom first); contacts within 1.17 times their covalent radii and 0.7 Å of both atoms' shortest: B–Ge 4.4 per nm² at 2.09–2.25 Å, V–Ge 22.1 per nm² at 2.52–2.82 Å", "structure": {"cell_A": [[0.0, 5.658, 0.0], [-8.002, 0.0, 0.0], [0.0, 0.0, 48.0]], "symbols": "Ge Ge Ge Ge Ge Ge Ge Ge Ge Ge Ge Ge Ge Ge Ge Ge Ge Ge Ge Ge Ge Ge H H Ge Ge Ge Ge Ge Ge Ge Ge Ge Ge Ge Ge Ge Ge Ge Ge Ge Ge Ge Ge Ge Ge H H B B V V V V V V B B B B V V V V V V B B B B V V V V V V B B B B V V V V V V B B B B V V V V V V B B B B V V V V V V B B", "substrate_atoms": 48, "positions_from_the_learned_potential_A": [[-2.0, 4.23, 8.21], [-4.0, 2.85, 8.21], [-4.0, 1.42, 10.18], [-2.0, 0.0, 10.18], [-2.0, 4.25, 12.18], [-4.0, 2.83, 12.18], [-4.0, 1.41, 14.18], [-2.0, 5.66, 14.18], [-2.0, 4.24, 16.19], [-4.0, 2.83, 16.19], [-4.0, 1.41, 18.19], [-2.0, 0.0, 18.19], [-2.0, 4.24, 20.19], [-4.0, 2.83, 20.19], [-4.0, 1.41, 22.19], [-2.0, 5.66, 22.19], [-2.03, 4.32, 24.27], [-3.96, 2.81, 24.21], [-3.95, 1.44, 26.26], [-1.99, 5.56, 26.46], [-1.72, 3.87, 28.59], [-4.5, 2.7, 28.36], [-2.0, 5.14, 6.96], [-3.99, 1.94, 6.97], [-6.0, 4.23, 8.21], [-8.0, 2.85, 8.21], [-8.0, 1.42, 10.18], [-6.0, 0.0, 10.18], [-6.0, 4.25, 12.18], [-8.0, 2.83, 12.18], [0.0, 1.41, 14.18], [-6.0, 5.66, 14.18], [-6.0, 4.24, 16.19], [0.0, 2.83, 16.19], [0.0, 1.41, 18.19], [-6.0, 0.0, 18.19], [-6.0, 4.24, 20.19], [0.0, 2.83, 20.19], [0.0, 1.41, 22.19], [-6.0, 5.66, 22.19], [-5.98, 4.18, 24.14], [-0.05, 2.87, 24.15], [-0.01, 1.37, 26.06], [-5.98, 0.05, 26.01], [-6.24, 4.63, 28.14], [-7.52, 2.55, 28.11], [-6.0, 5.14, 6.96], [-7.99, 1.94, 6.97], [-2.69, 2.58, 41.03], [-6.69, 4.11, 41.04], [-4.52, 3.69, 40.83], [-0.52, 3.0, 40.83], [-6.27, 1.97, 40.69], [-2.27, 4.72, 40.69], [-7.98, 0.06, 40.26], [-3.98, 0.97, 40.26], [-1.83, 1.29, 40.3], [-5.83, 5.4, 40.3], [-4.81, 2.54, 39.0], [-0.81, 4.14, 39.01], [-6.63, 3.76, 38.81], [-2.63, 2.93, 38.81], [-0.36, 1.93, 38.59], [-4.37, 4.76, 38.59], [-2.12, 0.12, 38.27], [-6.12, 0.91, 38.27], [-3.96, 1.3, 38.09], [-7.96, 5.38, 38.09], [-6.91, 2.55, 36.94], [-2.91, 4.13, 36.94], [-0.75, 3.75, 36.77], [-4.75, 2.94, 36.77], [-2.48, 1.93, 36.48], [-6.48, 4.76, 36.48], [-4.22, 0.11, 36.19], [-0.22, 0.92, 36.19], [-6.06, 1.3, 36.03], [-2.06, 5.38, 36.03], [-1.01, 2.56, 34.87], [-5.01, 4.13, 34.86], [-2.85, 3.75, 34.71], [-6.85, 2.94, 34.7], [-4.59, 1.93, 34.41], [-0.58, 4.76, 34.41], [-6.32, 0.11, 34.11], [-2.32, 0.92, 34.12], [-0.16, 1.3, 33.96], [-4.16, 5.38, 33.95], [-3.12, 2.56, 32.8], [-7.11, 4.13, 32.78], [-4.95, 3.75, 32.63], [-0.96, 2.94, 32.64], [-6.71, 1.92, 32.31], [-2.7, 4.76, 32.32], [-0.42, 0.11, 32.06], [-4.43, 0.93, 32.06], [-2.25, 1.31, 31.89], [-6.25, 5.38, 31.85], [-5.25, 2.54, 30.74], [-1.22, 4.14, 30.75], [-7.08, 3.8, 30.57], [-3.08, 2.88, 30.59], [-0.79, 1.92, 30.21], [-4.74, 4.73, 30.17], [-2.53, 0.18, 30.06], [-6.54, 0.87, 29.97], [-4.39, 1.24, 29.88], [-0.42, 5.43, 29.86]], "relaxed_positions_A": [[-2.0, 4.23, 8.21], [-4.0, 2.85, 8.21], [-4.0, 1.42, 10.18], [-2.0, 0.0, 10.18], [-2.0, 4.25, 12.18], [-4.0, 2.83, 12.18], [-4.0, 1.41, 14.18], [-2.0, 5.66, 14.18], [-2.0, 4.24, 16.19], [-4.0, 2.83, 16.19], [-4.0, 1.41, 18.19], [-2.0, 0.0, 18.19], [-2.0, 4.24, 20.19], [-4.0, 2.83, 20.19], [-4.0, 1.41, 22.19], [-2.0, 5.66, 22.19], [-2.02, 4.3, 24.25], [-3.95, 2.79, 24.21], [-3.95, 1.42, 26.25], [-1.98, 5.54, 26.42], [-1.77, 3.89, 28.59], [-4.57, 2.66, 28.36], [-2.0, 5.14, 6.96], [-3.99, 1.94, 6.97], [-6.0, 4.23, 8.21], [-8.0, 2.85, 8.21], [-8.0, 1.42, 10.18], [-6.0, 0.0, 10.18], [-6.0, 4.25, 12.18], [-8.0, 2.83, 12.18], [0.0, 1.41, 14.18], [-6.0, 5.66, 14.18], [-6.0, 4.24, 16.19], [0.0, 2.83, 16.19], [0.0, 1.41, 18.19], [-6.0, 0.0, 18.19], [-6.0, 4.24, 20.19], [0.0, 2.83, 20.19], [0.0, 1.41, 22.19], [-6.0, 5.66, 22.19], [-5.98, 4.16, 24.14], [-0.05, 2.85, 24.15], [0.0, 1.36, 26.07], [-5.96, 0.03, 26.01], [-6.24, 4.65, 28.17], [-7.47, 2.53, 28.12], [-6.0, 5.14, 6.96], [-7.99, 1.94, 6.97], [-2.7, 2.61, 41.07], [-6.7, 4.14, 41.07], [-4.53, 3.72, 40.86], [-0.53, 3.03, 40.86], [-6.28, 2.0, 40.73], [-2.28, 4.75, 40.73], [-7.99, 0.09, 40.3], [-3.99, 1.0, 40.3], [-1.84, 1.33, 40.33], [-5.84, 5.43, 40.33], [-4.83, 2.58, 39.04], [-0.83, 4.17, 39.04], [-6.64, 3.79, 38.85], [-2.64, 2.96, 38.85], [-0.38, 1.96, 38.62], [-4.38, 4.79, 38.62], [-2.13, 0.15, 38.31], [-6.13, 0.94, 38.31], [-3.97, 1.33, 38.13], [-7.97, 5.42, 38.13], [-6.92, 2.58, 36.97], [-2.92, 4.17, 36.97], [-0.76, 3.78, 36.81], [-4.76, 2.97, 36.8], [-2.49, 1.96, 36.51], [-6.5, 4.79, 36.51], [-4.23, 0.14, 36.23], [-0.23, 0.95, 36.22], [-6.07, 1.33, 36.06], [-2.07, 5.42, 36.06], [-1.02, 2.59, 34.89], [-5.02, 4.16, 34.89], [-2.86, 3.79, 34.73], [-6.86, 2.97, 34.73], [-4.6, 1.96, 34.43], [-0.59, 4.79, 34.44], [-6.33, 0.14, 34.13], [-2.33, 0.95, 34.15], [-0.17, 1.33, 33.98], [-4.17, 5.42, 33.97], [-3.12, 2.59, 32.82], [-7.12, 4.16, 32.81], [-4.97, 3.78, 32.64], [-0.96, 2.97, 32.65], [-6.73, 1.96, 32.33], [-2.71, 4.8, 32.34], [-0.44, 0.14, 32.08], [-4.45, 0.97, 32.08], [-2.26, 1.35, 31.9], [-6.26, 5.41, 31.87], [-5.26, 2.57, 30.75], [-1.23, 4.18, 30.75], [-7.09, 3.83, 30.6], [-3.09, 2.94, 30.61], [-0.79, 1.96, 30.2], [-4.73, 4.76, 30.19], [-2.53, 0.24, 30.08], [-6.54, 0.89, 29.98], [-4.39, 1.26, 29.91], [-0.42, 5.46, 29.88]], "largest_force_eV_per_A": 0.027}, "notes_on_the_results": {"warnings": ["Alone, the slab of Ge has states deep in its gap, as a face that isn't fully reconstructed does. Its bare levels, the dipole and the work may therefore be far from a real surface's, and so may the line-up where the crystals hardly bond."]}, "run_times": ["structure search with the learned potential PET-MAD and D3 (108 atoms): 169 s on 16 vCPUs (Intel Xeon).", "r²SCAN+rVV10 potentials and edges of a bulk crystal in our DFT code (2 atoms): 3 s on 16 vCPUs (AMD EPYC).", "HSE06 band edges of a bulk crystal in our DFT code (2 atoms): 4 s on 16 vCPUs (AMD EPYC).", "r²SCAN+rVV10 relaxation of a slab in our DFT code, 3 runs (48 to 108 atoms): 80 to 286 s each on 16 vCPUs (AMD EPYC, Intel Xeon).", "r²SCAN+rVV10 single point of a slab in our DFT code, 3 runs (48 to 108 atoms): 54 to 264 s each on 16 vCPUs (Intel Xeon)."]}